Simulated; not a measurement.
{"series": "Ordered monolayers: R–OH → RO* + ½ H₂; bare Ta(110); 3.72 molecules per nm²", "what_changes": "the tail", "about": "These values are gathered from the members' own records, and the series may have further members that aren't given here. A pair of members is compared in the methods that have both. The methods disagree on it if two put it in opposite orders, each by more than any stated margin, and it's otherwise too close to tell if one is within that margin. Signs are counted likewise. A percentage is null where the mean size is within the margin. Agreement between methods doesn't show that they're right.", "quantities": [{"quantity": "the energy of the equation, per molecule, in eV", "methods_and_checks": ["Plane-wave PAW DFT in VASP 6.6.1, at 0 K with no vibrations. rev-vdW-DF2 relaxed the structures, and r²SCAN+rVV10, optB88-vdW and BEEF-vdW are single points on those. These calculations missed our marks against measured monolayers, as their changes of work function are off by 69 to 87%, mostly too negative, and their energies are unchecked. A second, harder search of 55 random layers found a packing over 0.1 eV lower for 3 of them, by up to 0.3 eV (16%). It moved their changes of work function, which depend strongly on the packing, by about 0.14 eV (12%) on average, and by up to 1.6 eV."], "members": [{"member": "R = phenyl", "note": "A ring has leant over, and binds the metal through its own carbons, so its values are unlike an upright layer's, which in BEEF-vdW is often the lower.", "rev-vdW-DF2": -2.86, "r²SCAN+rVV10": -3.22, "optB88-vdW": -2.81, "BEEF-vdW": -2.16}, {"member": "R = octyl", "rev-vdW-DF2": -2.81, "r²SCAN+rVV10": -3.01, "optB88-vdW": -3.09, "BEEF-vdW": -2.41}, {"member": "R = 1H,1H,2H,2H-perfluorodecyl", "rev-vdW-DF2": -2.8, "r²SCAN+rVV10": -3.25, "optB88-vdW": -3.35, "BEEF-vdW": -2.71}, {"member": "R = dodecyl", "rev-vdW-DF2": -3.16, "r²SCAN+rVV10": -3.39, "optB88-vdW": -3.58, "BEEF-vdW": -2.62}, {"member": "R = octadecyl", "rev-vdW-DF2": -3.68, "r²SCAN+rVV10": -3.89, "optB88-vdW": -4.31, "BEEF-vdW": -3.15}], "agreement": {"margin": 0.1, "all methods": {"on_each_member's_sign": {"agree": 5, "disagree": 0}, "on_each_pair's_order": {"agree": 6, "disagree": 1, "too_close_to_tell": 3}}, "r²SCAN+rVV10 against rev-vdW-DF2": {"on_each_member's_sign": {"agree": 5, "disagree": 0}, "on_each_pair's_order": {"agree": 7, "disagree": 0, "too_close_to_tell": 3}, "mean_difference": -0.29, "mean_absolute_difference_as_percent_of_the_mean_size": 9.5, "mean_absolute_difference_in_changes_between_members_as_percent_of_their_mean_size": 30.8}, "optB88-vdW against rev-vdW-DF2": {"on_each_member's_sign": {"agree": 5, "disagree": 0}, "on_each_pair's_order": {"agree": 7, "disagree": 0, "too_close_to_tell": 3}, "mean_difference": -0.366, "mean_absolute_difference_as_percent_of_the_mean_size": 12.6, "mean_absolute_difference_in_changes_between_members_as_percent_of_their_mean_size": 77.3}, "BEEF-vdW against rev-vdW-DF2": {"on_each_member's_sign": {"agree": 5, "disagree": 0}, "on_each_pair's_order": {"agree": 6, "disagree": 0, "too_close_to_tell": 4}, "mean_difference": 0.452, "mean_absolute_difference_as_percent_of_the_mean_size": 14.8, "mean_absolute_difference_in_changes_between_members_as_percent_of_their_mean_size": 64.5}}}, {"quantity": "the change of work function, in eV", "methods_and_checks": ["Plane-wave PAW DFT in VASP 6.6.1, at 0 K with no vibrations. rev-vdW-DF2 relaxed the structures, and r²SCAN+rVV10, optB88-vdW and BEEF-vdW are single points on those. These calculations missed our marks against measured monolayers, as their changes of work function are off by 69 to 87%, mostly too negative, and their energies are unchecked. A second, harder search of 55 random layers found a packing over 0.1 eV lower for 3 of them, by up to 0.3 eV (16%). It moved their changes of work function, which depend strongly on the packing, by about 0.14 eV (12%) on average, and by up to 1.6 eV."], "members": [{"member": "R = phenyl", "note": "A ring has leant over, and binds the metal through its own carbons, so its values are unlike an upright layer's, which in BEEF-vdW is often the lower.", "rev-vdW-DF2": -1.87, "r²SCAN+rVV10": -2.05, "optB88-vdW": -1.83, "BEEF-vdW": -1.76}, {"member": "R = octyl", "rev-vdW-DF2": -2.03, "r²SCAN+rVV10": -2.19, "optB88-vdW": -2.02, "BEEF-vdW": -1.99}, {"member": "R = 1H,1H,2H,2H-perfluorodecyl", "rev-vdW-DF2": -0.11, "r²SCAN+rVV10": -0.25, "optB88-vdW": -0.09, "BEEF-vdW": -0.04}, {"member": "R = dodecyl", "rev-vdW-DF2": -2.1, "r²SCAN+rVV10": -2.26, "optB88-vdW": -2.08, "BEEF-vdW": -2.06}, {"member": "R = octadecyl", "rev-vdW-DF2": -2.12, "r²SCAN+rVV10": -2.27, "optB88-vdW": -2.11, "BEEF-vdW": -2.07}], "agreement": {"margin": 0.3, "all methods": {"on_each_member's_sign": {"agree": 4, "disagree": 0, "too_close_to_tell": 1}, "on_each_pair's_order": {"agree": 4, "disagree": 0, "too_close_to_tell": 6}}, "r²SCAN+rVV10 against rev-vdW-DF2": {"on_each_member's_sign": {"agree": 4, "disagree": 0, "too_close_to_tell": 1}, "on_each_pair's_order": {"agree": 4, "disagree": 0, "too_close_to_tell": 6}, "mean_difference": -0.158, "mean_absolute_difference_as_percent_of_the_mean_size": 9.6, "mean_absolute_difference_in_changes_between_members_as_percent_of_their_mean_size": 2.1}, "optB88-vdW against rev-vdW-DF2": {"on_each_member's_sign": {"agree": 4, "disagree": 0, "too_close_to_tell": 1}, "on_each_pair's_order": {"agree": 4, "disagree": 0, "too_close_to_tell": 6}, "mean_difference": 0.02, "mean_absolute_difference_as_percent_of_the_mean_size": 1.2, "mean_absolute_difference_in_changes_between_members_as_percent_of_their_mean_size": 1.6}, "BEEF-vdW against rev-vdW-DF2": {"on_each_member's_sign": {"agree": 4, "disagree": 0, "too_close_to_tell": 1}, "on_each_pair's_order": {"agree": 4, "disagree": 0, "too_close_to_tell": 6}, "mean_difference": 0.062, "mean_absolute_difference_as_percent_of_the_mean_size": 3.8, "mean_absolute_difference_in_changes_between_members_as_percent_of_their_mean_size": 4.0}}}]}